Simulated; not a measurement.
{"property": "energy of slip along a plane", "host": "Nb", "host_structure": "bcc", "slip": "slip by 1/2[1 -1 1] on (1 1 0)", "condition": "+2% of biaxial strain", "series": ["The slip by 1/2[1 -1 1] on (1 1 0) in bcc Nb, by biaxial strain"], "definition": "It's the generalised stacking-fault energy: the excess over the perfect crystal, for each unit of area, as the crystal above a plane slips on that below. Its highest value is the unstable fault energy, and isn't a dislocation's Peierls barrier. On the straight path the atoms and the cell relax only along the normal. Its second half mirrors its first. No atom relaxes along the vector, and the plane keeps its smallest cell, so a lower route may exist. The strain lies in the fault's plane, and the crystal is free along the normal.", "method": "r²SCAN, with plane waves and PAW, in a leaning periodic cell of 10 atoms with no vacuum, and one slip plane in its 23 Å. The learned potential PET-MAD mapped 121 shifts, up to 1.0 Å to either side of the straight path, in the unstrained neutral crystal. It found no route over 4% lower, and r²SCAN's top fell by under 2% when it was shaken and freed sideways. The plane waves faded out smoothly about a cutoff of 330 eV, with Gaussian smearing of 0.2 eV, and energies are taken to zero width. It was relaxed on 16×16×2 (generalised) k-points, and its energy is on 29×29×4 (generalised). The DFT code's search for lower electronic states ran on each final structure, and included magnetic ones. PBEsol, RPBE and LDA repeated the highest points as single points on r²SCAN's structures, at 300, 300 and 300 eV. The structures were scaled by 0.991 for PBEsol, 1.008 for RPBE and 0.983 for LDA, which brings the pure host to that functional's own volume. There is no spin–orbit coupling, and no vibration or temperature. Neighbours are listed out to 3.49 Å, or to 1.22 times the nearest one's distance if that is more.", "known_errors": "The energy of slip hasn't been checked against measurements. Cells half as long again moved six curves' tops by 0.3% on average. A search on a wider grid, with about four times the points, found no lower unbroken path for any of 20 curves drawn at random. The effect of strain or of carriers hasn't been checked against measurements.", "geometry_r2SCAN": {"vector_in_the_printed_cells_ang": [0.973, -2.751, 0.0], "its_length_ang": 2.918, "gap_between_the_atomic_planes_ang": 2.26}, "straight_path": {"highest_energy_mJ_per_m2": {"r2SCAN": 730, "PBEsol": 764, "RPBE": 680, "LDA": 787}, "agreement": "The methods agree on the sign. They span 107, or 14% of their mean size.", "its_share_of_the_vector": 0.5, "steepest_slope_r2SCAN_GPa": 8.34, "curve_r2SCAN": {"share_of_the_vector": [0.1, 0.2, 0.3, 0.4, 0.5], "energy_mJ_per_m2": [96.0, 312, 536, 684, 730], "restoring_stress_GPa": [6.35, 8.34, 6.66, 3.25, 0.0], "expansion_along_the_normal_ang": [0.03, 0.1, 0.16, 0.2, 0.22], "shortest_distance_across_the_plane_ang": ["Nb–Nb 2.75", "Nb–Nb 2.76", "Nb–Nb 2.78", "Nb–Nb 2.81", "Nb–Nb 2.85"]}, "at_the_highest_point_r2SCAN": {"on_the_coarser_mesh_mJ_per_m2": 731, "nearest_inequivalent_atoms": [{"element": "Nb", "height_ang": -3.51, "neighbours_ang": "2 Nb at 2.812, 2 Nb at 2.835, 4 Nb at 2.918, 2 Nb at 3.278, 2 Nb at 3.298, 2 Nb at 3.370", "bader_charge_e": 0.01}, {"element": "Nb", "height_ang": -1.23, "neighbours_ang": "2 Nb at 2.835, 2 Nb at 2.854, 4 Nb at 2.918, 2 Nb at 3.298, 2 Nb at 3.370", "bader_charge_e": -0.02}], "cell_ang": [[2.918, 0.0, 0.0], [-0.973, 2.751, 0.0], [0.486, -1.376, 22.823]], "atoms_ang": ["Nb 0.973 1.376 1.021", "Nb 0.000 0.000 3.276", "Nb 0.973 1.376 5.543", "Nb 0.000 0.000 7.795", "Nb 0.973 1.376 10.074", "Nb -0.486 1.376 12.528", "Nb 1.459 0.000 14.807", "Nb -0.486 1.376 17.059", "Nb 1.459 0.000 19.326", "Nb -0.486 1.376 21.582"]}}, "perfect_crystal_r2SCAN": {"space_group": "Im-3m (229)", "unstrained_cell_to_which_the_indices_refer": {"a_ang": 3.304, "b_ang": 3.304, "c_ang": 3.304, "alpha": 90.0, "beta": 90.0, "gamma": 90.0}, "bulk_modulus_at_fixed_shape_and_sites_GPa": 174, "stress_xx_yy_zz_GPa_tension_positive": [1.2, 2.0, 0.0], "atoms": [{"element": "Nb", "neighbours_ang": "4 Nb at 2.819, 4 Nb at 2.918, 4 Nb at 3.284, 2 Nb at 3.370", "bader_charge_e": 0.0}]}, "run_times": ["r²SCAN relaxation of the perfect crystal, in the DFT code (1 atoms): 10 s on 8 vCPUs (AMD EPYC).", "a search of paths of slip on the learned potential PET-MAD (6 atoms): 18 s on 16 vCPUs (Intel Xeon).", "r²SCAN single points of the perfect crystal, in the DFT code (10 atoms): 340 s on 8 vCPUs (Intel Xeon).", "r²SCAN relaxations and single points along a slip, in the DFT code, 2 runs (10 atoms): 603 to 1,371 s each on 16 vCPUs (AMD EPYC 9755, Intel Xeon 6975P-C).", "PBEsol search for the perfect crystal's volume, in the DFT code (1 atoms): 4 s on 8 vCPUs (AMD EPYC).", "PBEsol single points on r²SCAN's structures, in the DFT code (10 atoms): 121 s on 16 vCPUs (Intel Xeon 6975P-C).", "RPBE search for the perfect crystal's volume, in the DFT code (1 atoms): 4 s on 8 vCPUs (AMD EPYC).", "RPBE single points on r²SCAN's structures, in the DFT code (10 atoms): 147 s on 16 vCPUs (AMD EPYC 9755).", "LDA search for the perfect crystal's volume, in the DFT code (1 atoms): 4 s on 8 vCPUs (AMD EPYC).", "LDA single points on r²SCAN's structures, in the DFT code (10 atoms): 93 s on 16 vCPUs (Intel Xeon 6975P-C)."]}